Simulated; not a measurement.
{"property": "binding of a point defect to a dislocation", "host": "Ta", "host_structure": "bcc", "dislocation": "⟨100⟩ edge dislocation", "burgers_vector": "⟨100⟩, 3.28 Å long", "line": "⟨011⟩", "glide_plane": "{011}", "defect": "Pd in place of Ta", "series": ["Substitutes for Ta, and its vacancy, at the ⟨100⟩ edge dislocation in Ta, by defect", "Pd in place of Ta at the dislocations of Ta, by dislocation", "Substitutional Pd at the ⟨100⟩ edge dislocation in bcc elements, by host"], "definition": "The defect's energy in the perfect crystal less that at its best place found at the core, each over the same cell without it, so that a positive value means attraction. The defect is defined by the atoms added and removed, and may take any shape.", "cell": "A periodic cell of 408 atoms, 9.3 Å long along the line, has two straight dislocations of opposite sign. Each lies 19 Å from the nearest other, and the cell was strained to cancel its mean normal stresses across the line, which leaves shear stresses of up to 0.1 GPa. One dislocation takes the defect.", "method": "Plane-wave PAW DFT in our DFT code, at 0 K, with no vibrations or spin–orbit coupling. Every run has a cutoff of 330 eV (the middle of its fade, and below the program's default for many elements), with our DFT code's larger frozen core for Ta, and Gaussian smearing of 0.25 eV. PBEsol relaxed the structures, at its own lattice. The values in r²SCAN and RPBE are single points on those, scaled to each one's own volume. Each supercell's energy follows our DFT code's search for lower electronic states, magnetic ones included. The reference is a perfect supercell of 252 atoms with the same length along the line. Forces are under 0.02 eV/Å, with the atoms over 11 Å across the line from the defect held, on a 1×1×2 k-mesh that is shifted by a quarter step. Half-shifted meshes of 2×2×7 and 3×3×7 in the two cells, run from the same moments with no new search, change PBEsol's binding by +0.00 eV, which is added to each method's value. They also decide between places within 0.08 eV.", "search": "At the core the learned potential PET-MAD made 47 relaxations, from unlike sites and from random leaps. DFT relaxed 4 structures: the lowest of those and some sites picked for their strain or bonding. The perfect crystal was searched likewise, with 1 in DFT.", "known_errors": "This kind of calculation narrowly missed its check against measurements. r²SCAN gave 9 of 13 bindings within a factor of 1.5 (median error 18%), while H in Al, N in Fe, O in Ta and Ag in Al were 36 to 70% too weak. Differences between like cases had 13 of 16 signs right, but a median error of 53%, where 50% was allowed. That covers only the hosts Al, Fe, Ni, Cu, Ag, Ta and W. In a test with embedded-atom potentials, this cell bound a vacancy 25% more strongly in W and 1% more strongly in Fe than a cell over twice as wide. In 5 DFT repeats, a line at least half as long again changed the binding by 0.015 eV (3%) on average. In 11 random cases, a search twice as wide and from another seed changed none by over 0.03 eV (3%). On nine bindings in Al, Cu, Mo and W, eight of them in smaller cells, r²SCAN in VASP differed by 0.012 eV (2%) on average, and by at most 0.035 eV (9%). On 27 in Al, Nb and Ta it differed by 0.029 eV (4%) on average, and most for Fe, whose moments differed too: by 0.12 eV (14%) in Ta, and by 0.23 eV in Nb, where our DFT code found no binding. In 58 tests of r²SCAN, PBEsol and RPBE on small cells, these settings gave forces within 0.5% of those at 600 eV with the default cores.", "binding_energy_eV": {"PBEsol": 0.78, "r²SCAN": 0.85, "RPBE": 0.77}, "agreement": "All find attraction. They span 0.08 eV, or 10% of their mean size.", "by_place": {"about": "PBEsol's binding at each unlike place that it relaxed, on the relaxations' mesh, plus the finer meshes' change of the best place's binding. So the other rows can be 0.1 eV off.", "columns": ["x from the core's middle (Å)", "y", "the clean site's volume (% over the crystal's)", "nearest atoms", "binding (eV)"], "rows": [[0.4, -1.2, -9.6, "11 Ta at 2.63–3.14 Å", 0.78], [-1.2, -1.2, -3.0, "11 Ta at 2.63–3.18 Å", 0.77], [-13.6, -0.2, 0.0, "14 Ta at 2.83–3.30 Å", -0.03, "between the dislocations"], [1.1, 1.6, 23.6, "8 Ta at 2.59–3.12 Å", -0.38]]}, "structures_in_PBEsol": {"about": "Of the main states. Atoms are given in Å from the guest, with z along the line, and at the core y normal to {011}. The crystal's nearest neighbours are 2.84 Å apart. A Löwdin charge depends on its basis, and suits only a comparison of the two places.", "clean_core": {"atoms_unlike_the_crystal's_by_common_neighbour_analysis_in_4.64_ang_of_line": {"other": 10}}, "at_the_core": {"ang_from_the_core's_middle": 1.3, "side": "the extra half-plane's (compressed)", "clean_site's_Voronoi_volume_percent_over_the_crystal's": -9.6, "nearest_atoms": "11 Ta at 2.63–3.14 Å", "ang_off_its_site": 0.09, "host_atoms_that_moved_over_0.3_bonds": 0, "Lowdin_charge_e": 0.39, "moment_added_to_the_cell_muB": 0.0, "atoms": ["Pd 0.00 0.00 0.00", "Ta 1.61 -2.08 -0.01", "Ta -1.58 -2.11 0.00", "Ta -1.38 0.30 2.27", "Ta -1.38 0.29 -2.27", "Ta 1.38 0.43 2.29", "Ta 1.38 0.43 -2.29", "Ta 0.42 2.68 -0.01", "Ta -2.82 0.57 0.00", "Ta 2.86 0.55 0.00", "Ta 0.02 -2.11 2.32", "Ta 0.02 -2.11 -2.32"]}, "in_the_perfect_crystal": {"nearest_atoms": "14 Ta at 2.84–3.29 Å", "ang_off_its_site": 0.0, "host_atoms_that_moved_over_0.3_bonds": 0, "Lowdin_charge_e": 0.38, "moment_added_to_the_cell_muB": 0.0, "atoms": ["Pd 0.00 0.00 0.00", "Ta -1.64 -2.32 0.00", "Ta -1.64 0.00 -2.33", "Ta 1.64 2.32 0.00", "Ta -1.64 2.32 0.00", "Ta 1.64 0.00 -2.33", "Ta 1.64 0.00 2.33", "Ta 1.64 -2.32 0.00", "Ta -1.64 0.00 2.33", "Ta 0.00 -2.32 -2.32", "Ta -3.29 0.00 0.00", "Ta 0.00 2.33 2.33", "Ta 3.29 0.00 0.00", "Ta 0.00 2.33 -2.33", "Ta 0.00 -2.33 2.33"]}}, "run_times": ["PBEsol relaxation of the host alone in the dipole's cell, with a search for lower electronic states, in our DFT code (408 atoms): 94 s on one H100.", "a search of a defect's sites and shapes, with the learned potential PET-MAD, 2 runs (252 to 408 atoms): 72 to 145 s each on 16 vCPUs (AMD EPYC, Intel Xeon).", "PBEsol relaxation of the defect in the dipole's cell, with a search for lower electronic states, in our DFT code, 4 runs (408 atoms): 92 to 94 s each on one H100.", "PBEsol single point of the host alone in the dipole's cell, on a finer mesh, in our DFT code (408 atoms): 31 s on one H100.", "PBEsol single point of the defect in the dipole's cell, on a finer mesh, in our DFT code, 2 runs (408 atoms): 31 s each on one H100.", "r²SCAN single point of the defect in the dipole's cell, with a search for lower electronic states, in our DFT code (408 atoms): 137 s on one H100.", "r²SCAN single point of the host alone in the dipole's cell, with a search for lower electronic states, in our DFT code (408 atoms): 131 s on one H100.", "RPBE single point of the defect in the dipole's cell, with a search for lower electronic states, in our DFT code (408 atoms): 75 s on one H100.", "RPBE single point of the host alone in the dipole's cell, with a search for lower electronic states, in our DFT code (408 atoms): 87 s on one H100.", "PBEsol relaxation of the host alone in the perfect supercell, with a search for lower electronic states, in our DFT code (252 atoms): 33 s on one H100.", "PBEsol relaxation of the defect in the perfect supercell, with a search for lower electronic states, in our DFT code (252 atoms): 37 s on one H100.", "PBEsol single point of the host alone in the perfect supercell, on a finer mesh, in our DFT code (252 atoms): 27 s on one H100.", "PBEsol single point of the defect in the perfect supercell, on a finer mesh, in our DFT code (252 atoms): 25 s on one H100.", "r²SCAN single point of the defect in the perfect supercell, with a search for lower electronic states, in our DFT code (252 atoms): 56 s on one H100.", "r²SCAN single point of the host alone in the perfect supercell, with a search for lower electronic states, in our DFT code (252 atoms): 57 s on one H100.", "RPBE single point of the defect in the perfect supercell, with a search for lower electronic states, in our DFT code (252 atoms): 32 s on one H100.", "RPBE single point of the host alone in the perfect supercell, with a search for lower electronic states, in our DFT code (252 atoms): 38 s on one H100."]}